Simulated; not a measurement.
{"property": "how strain changes a point defect's energies", "host": "zinc-blende BN", "formula": "BN", "defect": "C on a site of B paired with S on a site of N", "symbol": "C_B–S_N", "method": "Plane-wave PAW DFT, in a supercell of 256 sites with one k-point away from Γ, Gaussian smearing of 0.01 eV and no symmetry, at 0 K and without vibrations, dispersion or spin–orbit coupling. Each charge starts from its own lowest site, structure and spin, which a search of many sites, rebonded shapes and random moves had found in r²SCAN and HSE06, without strain and with an older build. Other low shapes or spins were tried again here, and any that came lower was taken. HSE06 relaxed the atoms to 0.005 eV/Å without strain, and to 0.01 at each strain of the series. DD-r²SCAN and r²SCAN each moved the atoms again, without strain. Each method has its own lattice and elastic constants, and its cutoff's middle is 510 eV in HSE06, 570 eV in DD-r²SCAN and 570 eV in r²SCAN. DD-r²SCAN is a dielectric-dependent global hybrid on r²SCAN, whose 22.4% of exact exchange is the inverse of r²SCAN's optical permittivity. G₀W₀ gives only the slope of the host's gap, on r²SCAN's orbitals and lattice and among 6×6×6 k-points. Each relaxed cell was searched for lower electronic states, with an open shell's net spin held. A strained one starts from the unstrained structure and magnetic order, so another form may come lower under strain. Dipoles come from the stress less the perfect supercell's, averaged over the defect's own symmetry. Charged formation energies have Kumagai and Oba's correction, with r²SCAN's static permittivity and its slope in the strain. Their dipoles take the band edge's own slope, in place of the program's estimated offset.", "known_error": "Against measurements, and as a share of their mean size, HSE06 missed the volumes of 12 dopants in Si, Ge, GaAs and diamond by 20% on average, the pressure shifts of 16 levels in Si, Ge, GaAs and InP by 19%, and the traceless dipoles of 6 defects in Si and diamond by 26%, with every clear sign right. Most of those levels' shifts are largely the band's own. No other host was checked, and so no oxide or nitride.", "definitions": "Strain and stress are positive in tension. The conventional cell's a lies along x and its b in the plane of x and y, and tensors are listed as xx, yy, zz, yz, xz and xy. The elastic dipole is minus the formation energy's slope in the strain, with the atoms' chemical potentials fixed. The relaxation volume is that energy's slope in the pressure, where 1 Å³ is 6.24 meV/GPa. It's the crystal's change of volume at a fixed number of sites. An atom's listed neighbours are only its nearest, and may leave out bonds that are over about a tenth longer. A charged defect's values depend on where its electrons go, and have the Fermi level tied to the valence band's top unless they name the conduction band. Where a strain splits either edge, dipoles and slopes take its mean, while the series takes the highest valence state and the lowest conduction one. Under biaxial strain the crystal is a film on the named plane with a free face, and under uniaxial stress a bar along the named direction with free sides, both by linear elasticity. Slopes are for the printed orientation under each equivalent plane or direction. The series takes at each sign the one that lowers the energy most, as if the defect could turn. Each charge is oriented and turned by itself, so the difference of two charges' printed slopes needn't be a level's.", "notes": ["At the charge +2: In the search this pair lay above its separated parts at every Fermi level, so it isn't bound, and would last only while they can't move.", "By the search it can also take the charge -2 and 0, at which it wasn't strained."], "host_crystal": {"space_group": "F-43m", "a_b_c_Å": {"HSE06": [3.596, 3.596, 3.596], "DD-r²SCAN": [3.592, 3.592, 3.592], "r²SCAN": [3.61, 3.61, 3.61]}, "volume_per_atom_Å3": {"HSE06": 5.81, "DD-r²SCAN": 5.79, "r²SCAN": 5.88}, "bulk_modulus_GPa": {"HSE06": 404, "DD-r²SCAN": 411, "r²SCAN": 390}, "elastic_constants_in_HSE06_GPa": {"C11": 841, "C12": 186, "C44": 482}, "band_gap_eV": {"HSE06": 5.8, "DD-r²SCAN": 6.7, "r²SCAN": 5.0}, "gap_under_pressure_meV_per_GPa": {"HSE06": 3.3, "DD-r²SCAN": 3.8, "r²SCAN": 3.3, "G₀W₀": 5.0}, "dipole_to_add_per_unit_charge_for_the_conduction_band_in_HSE06_eV": [1.3, 1.3, 1.3, 0.0, 0.0, 0.0]}, "states": [{"charge": 2, "net_spin_μB": 0, "structure_in_HSE06": {"point_group_within_0.04_Å": "3m", "in_words": "One C has 3 N at 1.48 Å and 1 S at 1.73 Å, and lies 0.18 Å from a site of B, which in the perfect crystal has 4 neighbours at a mean 1.56 Å. One S has 1 C at 1.73 Å and 3 B at 1.80 Å, and lies on a site of N, which in the perfect crystal has 4 neighbours at a mean 1.56 Å.", "nearest_atoms_Å": ["S -0.50 -0.50 -0.50", "C 0.50 0.50 0.50", "N 1.30 1.30 -0.46", "N 1.30 -0.46 1.30", "N -0.46 1.30 1.30", "B 0.54 -1.54 -1.54", "B -1.54 0.54 -1.54", "B -1.54 -1.54 0.54"]}, "Bader_charges_and_volumes_in_HSE06": "C +0.80 e and 4.3 Å³; S -0.78 e and 12.3 Å³; the perfect host's B +2.24 e and 1.5 Å³; the perfect host's N -2.24 e and 10.1 Å³", "elastic_dipole_eV": {"HSE06": [20.9, 20.9, 20.9, 0.0, 0.0, 0.0], "DD-r²SCAN": [21.4, 21.4, 21.4, -0.1, -0.1, -0.1], "r²SCAN": [21.1, 21.1, 21.1, -0.1, -0.1, -0.1]}, "relaxation_volume_Å3": {"HSE06": 8.3, "DD-r²SCAN": 8.3, "r²SCAN": 8.7}, "relaxation_volume_with_the_Fermi_level_at_the_conduction_band_Å3": {"HSE06": 9.4, "DD-r²SCAN": 9.6, "r²SCAN": 9.7}, "slopes_of_the_formation_energy": {"meV_per_%_of_biaxial_strain": {"(0 0 1), (0 1 0), (1 0 0)": {"HSE06": -326, "DD-r²SCAN": -335, "r²SCAN": -333}}, "meV_per_%_of_strain_under_uniaxial_stress": {"[1 1 0], [1 -1 0], [1 0 -1], [0 1 1], [0 1 -1], [1 0 1]": {"HSE06": -165, "DD-r²SCAN": -169, "r²SCAN": -168}}}}, {"charge": 1, "net_spin_μB": 1, "structure_in_HSE06": {"point_group_within_0.04_Å": "3m", "in_words": "One C has 3 N at 1.45 Å, and lies 0.43 Å from a site of B, which in the perfect crystal has 4 neighbours at a mean 1.56 Å. One S has 3 B at 1.76 Å and 1 C at 1.99 Å, and lies on a site of N, which in the perfect crystal has 4 neighbours at a mean 1.56 Å. The largest moments, in μB, are 0.39 on C and 0.19 on S.", "nearest_atoms_Å": ["S 0.57 0.57 -0.57", "C -0.57 -0.57 0.57", "N -1.26 -1.26 -0.51", "N 0.51 -1.26 1.26", "N -1.26 0.51 1.26", "B 1.60 1.60 0.44", "B 1.60 -0.44 -1.60", "B -0.44 1.60 -1.60"]}, "Bader_charges_and_volumes_in_HSE06": "C +0.86 e and 4.3 Å³; S -1.19 e and 13.2 Å³", "elastic_dipole_eV": {"HSE06": [23.4, 23.4, 23.4, -4.1, -4.1, 4.1], "DD-r²SCAN": [24.1, 24.1, 24.1, -4.3, -4.3, 4.3], "r²SCAN": [23.5, 23.5, 23.5, -4.1, -4.1, 4.1]}, "relaxation_volume_Å3": {"HSE06": 9.3, "DD-r²SCAN": 9.4, "r²SCAN": 9.6}, "relaxation_volume_with_the_Fermi_level_at_the_conduction_band_Å3": {"HSE06": 9.8, "DD-r²SCAN": 10.0, "r²SCAN": 10.2}, "slopes_of_the_formation_energy": {"meV_per_%_of_biaxial_strain": {"(0 0 1), (0 1 0), (1 0 0)": {"HSE06": -364, "DD-r²SCAN": -379, "r²SCAN": -371}}, "meV_per_%_of_strain_under_uniaxial_stress": {"[1 1 0], [1 0 -1], [0 1 -1]": {"HSE06": -225, "DD-r²SCAN": -234, "r²SCAN": -227}, "[1 -1 0], [0 1 1], [1 0 1]": {"HSE06": -143, "DD-r²SCAN": -148, "r²SCAN": -146}}}}], "levels": [{"transition": "(+2/+1)", "above_the_valence_band_eV": {"HSE06": 4.05, "DD-r²SCAN": 4.45, "r²SCAN": 3.37}, "growth_of_its_distance_from_the_valence_band_meV_per_GPa": {"HSE06": 6, "DD-r²SCAN": 7, "r²SCAN": 6}, "growth_of_its_distance_from_the_conduction_band_meV_per_GPa": {"HSE06": -3, "DD-r²SCAN": -3, "r²SCAN": -3}}], "agreement_of_the_methods": "Each of the defect's volumes and slopes has 3 methods. Of the 10 that aren't close to zero, they agree on every sign, and their range is a median 4% of the largest size. They agree on the order of the charges' volumes.", "series_in_HSE06": {"hydrostatic_pressure": {"volume_change_%": [-1.5, 0.0, 1.5], "pressure_GPa": [6.24, 0.0, -5.89], "band_gap_eV": [5.824, 5.805, 5.784], "charge_+2": {"change_in_formation_energy_meV": [320, 0, -312], "the_same_at_the_conduction_band_meV": [358, 0, -353], "mean_distance_from_C_to_its_3_nearest_N_Å": [1.471, 1.476, 1.482], "mean_distance_from_S_to_its_1_nearest_C_Å": [1.722, 1.729, 1.737]}, "charge_+1": {"change_in_formation_energy_meV": [355, 0, -347], "the_same_at_the_conduction_band_meV": [374, 0, -368], "mean_distance_from_C_to_its_3_nearest_N_Å": [1.449, 1.454, 1.459], "mean_distance_from_S_to_its_3_nearest_B_Å": [1.756, 1.763, 1.771]}, "(+2/+1)_above_the_valence_band_eV": [4.088, 4.052, 4.017]}, "biaxial_strain_on_(0 0 1)_unless_another_is_named": {"strain_%": [-2.0, -1.0, 0.0, 1.0, 2.0], "stress_GPa": [-20.32, -9.8, 0.0, 9.12, 17.6], "volume_change_per_unit_strain": 1.56, "band_gap_eV": [5.566, 5.687, 5.805, 5.522, 5.257], "rise_of_the_valence_top_beyond_its_mean_slope_meV": [110, 52, 0, 95, 186], "what_spin–orbit_coupling_would_add_to_that_rise_meV": [-1, -1, 0, -8, -7], "charge_+2": {"change_in_formation_energy_meV": [886, 434, 0, -135, -274], "the_same_at_the_conduction_band_meV": [409, 199, 0, -700, -1369], "mean_distance_from_C_to_its_3_nearest_N_Å": [1.464, 1.47, 1.476, 1.483, 1.489], "mean_distance_from_S_to_its_1_nearest_C_Å": [1.714, 1.722, 1.729, 1.737, 1.745]}, "charge_+1": {"change_in_formation_energy_meV": [837, 416, 0, -270, -547], "the_same_at_the_conduction_band_meV": [598, 298, 0, -553, -1095], "mean_distance_from_C_to_its_3_nearest_N_Å": [1.443, 1.449, 1.454, 1.46, 1.465], "mean_distance_from_S_to_its_3_nearest_B_Å": [1.748, 1.755, 1.763, 1.771, 1.779]}, "(+2/+1)_above_the_valence_band_eV": [4.002, 4.034, 4.052, 3.917, 3.779]}, "uniaxial_stress_along_[1 1 0]_unless_another_is_named": {"strain_%": [-1.0, 0.0, 1.0], "stress_GPa": [-9.84, 0.0, 9.25], "volume_change_per_unit_strain": 0.79, "band_gap_eV": [5.718, 5.805, 5.655], "rise_of_the_valence_top_beyond_its_mean_slope_meV": [53, 0, 47], "what_spin–orbit_coupling_would_add_to_that_rise_meV": [-7, 0, -7], "charge_+2": {"direction": ["[1 1 0]", null, "[1 -1 0]"], "change_in_formation_energy_meV": [273, 0, -70], "the_same_at_the_conduction_band_meV": [100, 0, -369], "mean_distance_from_C_to_its_3_nearest_N_Å": [1.475, 1.476, 1.481], "mean_distance_from_S_to_its_1_nearest_C_Å": [1.722, 1.729, 1.729]}, "charge_+1": {"direction": ["[1 -1 0]", null, "[1 1 0]"], "change_in_formation_energy_meV": [198, 0, -182], "the_same_at_the_conduction_band_meV": [111, 0, -331], "mean_distance_from_C_to_its_3_nearest_N_Å": [1.449, 1.454, 1.455], "mean_distance_from_S_to_its_3_nearest_B_Å": [1.758, 1.763, 1.766]}, "(+2/+1)_above_the_valence_band_eV": [3.977, 4.052, 3.94]}}, "run_times": ["HSE06 relaxation and search for lower states of the perfect supercell, in the DFT code (256 atoms): 29 s on one H200.", "HSE06 relaxation and search for lower states, in the DFT code, 2 runs (256 atoms): 31 to 37 s each on one H100.", "HSE06 relaxations and searches for lower states under strain of the perfect supercell, in the DFT code (256 atoms): 44 s on one H100.", "HSE06 relaxations and searches for lower states under strain of the perfect supercell, in the DFT code, 3 runs (256 atoms): 42 to 103 s each on one H200.", "HSE06 relaxations and searches for lower states under strain, in the DFT code, 2 runs (256 atoms): 174 to 190 s each on one H100.", "r²SCAN relaxation and search for lower states of the perfect supercell, in the DFT code (256 atoms): 100 s on 8 vCPUs (AMD EPYC).", "r²SCAN relaxation, in the DFT code, 2 runs (256 atoms): 105 to 151 s each on 8 vCPUs (AMD EPYC 9755).", "DD-r²SCAN relaxation and search for lower states of the perfect supercell, in the DFT code (256 atoms): 29 s on one H200.", "DD-r²SCAN relaxation and search for lower states, in the DFT code, 2 runs (256 atoms): 34 to 36 s each on one H100.", "r²SCAN relaxation and search for lower states, in the DFT code, 2 runs (256 atoms): 234 to 239 s each on 8 vCPUs (AMD EPYC 9755)."]}